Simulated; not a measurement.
{"title": "P dissolved in Cu, between its sites and at its vacancies", "series": ["Light impurities in Cu, at vacancies", "Light impurities in Cu, between the sites", "P in elemental metals, at vacancies", "P in elemental metals, between the sites"], "method": "Plane-wave PAW DFT in VASP 6.6.1, in a neutral periodic cell of the ideal crystal, of fixed size, with no spin–orbit coupling. The supercells have no spin, though PBEsol tested the guest's main structures for a moment. The learned potentials PET-MAD-S 1.6 and PET-OMat-S 1.0 proposed structures and shaped the optimiser's steps, and give none of the values. r²SCAN relaxed them with quicker settings: a coarse 2×2×2 k-mesh, a smearing of 0.2 eV, a cutoff of 400 eV, and softer PAW datasets, some with fewer semicore shells. Those also gave the guest's force constants, by central differences with the host held still. Its final energies are single points at 500 eV, with the recommended or harder datasets, on a 6×6×6 mesh in the coarse mesh's density (Harris's energy), extrapolated from a smearing of 0.1 eV to none. For those each structure was given any symmetry that it had within 0.1 Å, and stretched to those datasets' lattice, which was relaxed at 800 eV. r²SCAN+rVV10, PBEsol and RPBE gave single points at those structures on the coarse mesh, stretched to each one's own lattice (for r²SCAN+rVV10 only to first order, by the pressure), and take r²SCAN's correction for the mesh and its force constants. Each relaxed its own gases and elements.", "search": "Each potential relaxed the guest from starts all over the crystal and within 2.8 Å of each vacancy, and shook the lowest forms. r²SCAN screened the unlike low ones by single points, and relaxed the likeliest. A lower form can be missed, and the guest meets no other defect or guest. Twenty random cases were searched again, harder and from another seed but with the same potentials. They gave no lower interstitial, and one trap that was 0.04 eV lower. ", "definitions": "A solution energy is that of putting one guest atom in the crystal, in the lowest form found, and is positive where that costs energy. It's static unless it has the zero-point energies, of the guest and the gas alone. At a vacancy the guest may take the empty site or lie beside it, and the removed atom joins the host. A binding energy is that gained when an interstitial guest meets a vacancy that is already there. A solubility is the guests per host atom in equilibrium with 1 bar of each named gas, for an ideal gas and guests that don't meet. Above about −2 it only says how far the guest's activity must fall for the solution to be dilute, and any compound that the guest forms with the host would cap it. Values at a temperature count the guest's own harmonic vibrations and its equivalent places, but not the host's vibrations, expansion, melting or changes of phase, which can be worth a decade or two. A relaxation volume is the defect's swelling of the crystal at a fixed shape: the rise in the cell's pressure times its volume, over the bulk modulus for an even scaling of the perfect crystal. A free crystal's can differ much where the crystal is anisotropic or its atoms shift under pressure, and a small one even in sign. The strain energy is roughly what the even swelling would release, and hasn't been taken off.", "known_errors": "We found no sound measurement for this sort of guest and host, so these values are unchecked. In tests, a still finer mesh moved solution and binding energies by up to 0.07 eV (6%) in eight cases, harder datasets at 600 eV by up to 0.04 eV (1%) in six, and a self-consistent density moved five solution energies by up to 0.03 eV (1%). Seventeen metals' vacancies were within 3% of a second program's. The fine mesh's own correction can be 0.6 eV (20 to 60%), so the other methods, which borrow it, aren't wholly independent. The cell's size wasn't tested. Relaxation volumes come from the coarse mesh, and were up to 12% off for five interstitials, and probably about 20% for copper's vacancy, though one doubtful test gave 50%.", "host": {"name": "Cu", "structure": "face-centred cubic", "space_group": "Fm-3m (225)", "r²SCAN lattice constants, Å": [3.574, 3.574, 3.574], "r²SCAN bulk modulus, under a uniform stretch with no relaxation, GPa": 162, "supercell": "108 sites, about 11 Å or more from their images"}, "forms": {"as an interstitial": {"solution energy, eV": {"from P₂ gas": {"static": {"r²SCAN": 1.43, "r²SCAN+rVV10": 1.41, "PBEsol": 1.25, "RPBE": 1.46}, "with zero-point energies": {"r²SCAN": 1.47, "r²SCAN+rVV10": 1.45, "PBEsol": 1.29, "RPBE": 1.5}}, "from PH₃, leaving H₂": {"static": {"r²SCAN": 2.4, "r²SCAN+rVV10": 2.39, "PBEsol": 2.32, "RPBE": 2.27}, "with zero-point energies": {"r²SCAN": 2.23, "r²SCAN+rVV10": 2.21, "PBEsol": 2.16, "RPBE": 2.1}}}, "agreement": "r²SCAN, r²SCAN+rVV10, PBEsol and RPBE put the static solution energy from P₂ gas from 1.25 to 1.46 eV, a spread of 15% of r²SCAN's value.", "log₁₀ of the solubility in this form": {"under P₂": {"100 °C": {"r²SCAN": -23.6, "r²SCAN+rVV10": -23.4, "PBEsol": -21.3, "RPBE": -24.0}, "400 °C": {"r²SCAN": -14.8, "r²SCAN+rVV10": -14.6, "PBEsol": -13.5, "RPBE": -15.0}, "800 °C": {"r²SCAN": -10.6, "r²SCAN+rVV10": -10.5, "PBEsol": -9.8, "RPBE": -10.7}}, "under PH₃ and H₂": {"100 °C": {"r²SCAN": -30.0, "r²SCAN+rVV10": -29.8, "PBEsol": -29.0, "RPBE": -28.2}, "400 °C": {"r²SCAN": -15.8, "r²SCAN+rVV10": -15.7, "PBEsol": -15.3, "RPBE": -14.8}, "800 °C": {"r²SCAN": -9.1, "r²SCAN+rVV10": -9.1, "PBEsol": -8.8, "RPBE": -8.5}}}, "r²SCAN's lowest form": {"form": "The guest lies 1.16 Å from the nearest site, which is one of Cu. Site with no atom of its own within 0.7 Å: Cu (1.2 Å from the guest). An atom of Cu (2.1 Å from the guest) lies off the sites, or shares one.", "guest's nearest atoms' distances, Å": {"Cu": [2.06, 2.16, 2.16, 2.16, 2.16, 2.44]}, "guest's Bader charge, e": -0.38, "guest's Bader volume, Å³": 12.8, "quanta of the guest's vibrations, meV": [42, 42, 50], "relaxation volume, Å³": 21.9, "strain energy of the fixed cell, eV": 0.2, "atoms around the guest (x y z from it, Å)": "Cu 2.06 0.00 0.00; Cu -0.76 -2.02 0.00; Cu -0.76 0.00 -2.02; Cu -0.76 0.00 2.02; Cu -0.76 2.02 0.00; Cu -2.44 0.00 0.00; Cu 1.17 -1.73 -1.73; Cu 1.17 -1.73 1.73; Cu 1.17 1.73 -1.73; Cu 1.17 1.73 1.73"}, "other low forms": [{"static energy over that form, eV": {"r²SCAN": 0.04, "r²SCAN+rVV10": 0.05, "PBEsol": 0.04, "RPBE": 0.02}, "in r²SCAN": {"form": "The guest lies 1.56 Å from the nearest site, which is one of Cu.", "guest's nearest atoms' distances, Å": {"Cu": [2.09, 2.09, 2.09, 2.23, 2.23, 2.23, 2.53]}, "guest's Bader charge, e": -0.36, "guest's Bader volume, Å³": 12.7, "quanta of the guest's vibrations, meV": [41, 49, 49], "relaxation volume, Å³": 22.5, "strain energy of the fixed cell, eV": 0.21, "atoms around the guest (x y z from it, Å)": "Cu 0.37 -2.02 0.37; Cu -2.02 0.37 0.37; Cu 0.37 0.37 -2.02; Cu 0.29 0.29 2.19; Cu 2.19 0.29 0.29; Cu 0.29 2.19 0.29; Cu -1.46 -1.46 -1.46; Cu -1.53 -1.53 2.05; Cu 2.05 -1.53 -1.53; Cu -1.53 2.05 -1.53; Cu 2.09 -1.56 2.09; Cu -1.56 2.09 2.09; Cu 2.09 2.09 -1.56"}}]}, "at a vacancy": {"lone vacancy's formation energy, eV": {"r²SCAN": 1.16, "r²SCAN+rVV10": 1.26, "PBEsol": 1.25, "RPBE": 0.95}, "solution energy, with the making of the vacancy, eV": {"from P₂ gas": {"static": {"r²SCAN": -0.9, "r²SCAN+rVV10": -1.09, "PBEsol": -1.17, "RPBE": -0.41}, "with zero-point energies": {"r²SCAN": -0.89, "r²SCAN+rVV10": -1.08, "PBEsol": -1.16, "RPBE": -0.4}}, "from PH₃, leaving H₂": {"static": {"r²SCAN": 0.07, "r²SCAN+rVV10": -0.11, "PBEsol": -0.1, "RPBE": 0.39}, "with zero-point energies": {"r²SCAN": -0.13, "r²SCAN+rVV10": -0.32, "PBEsol": -0.3, "RPBE": 0.2}}}, "binding energy, eV": {"static": {"r²SCAN": 3.48, "r²SCAN+rVV10": 3.75, "PBEsol": 3.67, "RPBE": 2.82}, "with zero-point energies": {"r²SCAN": 3.52, "r²SCAN+rVV10": 3.78, "PBEsol": 3.7, "RPBE": 2.85}}, "agreement": "r²SCAN, r²SCAN+rVV10, PBEsol and RPBE put the static binding energy from 2.82 to 3.75 eV, a spread of 27% of r²SCAN's value.", "log₁₀ of the vacancies per host atom that would trap half of the guests": {"100 °C": {"r²SCAN": -47.1, "r²SCAN+rVV10": -50.7, "PBEsol": -49.6, "RPBE": -38.0}, "400 °C": {"r²SCAN": -26.0, "r²SCAN+rVV10": -28.0, "PBEsol": -27.4, "RPBE": -21.0}, "800 °C": {"r²SCAN": -16.2, "r²SCAN+rVV10": -17.5, "PBEsol": -17.1, "RPBE": -13.0}}, "log₁₀ of the solubility in this form, with vacancies in equilibrium": {"under P₂": {"100 °C": {"r²SCAN": 7.8, "r²SCAN+rVV10": 10.4, "PBEsol": 11.5, "RPBE": 1.2}, "400 °C": {"r²SCAN": 2.6, "r²SCAN+rVV10": 4.0, "PBEsol": 4.6, "RPBE": -1.1}, "800 °C": {"r²SCAN": 0.2, "r²SCAN+rVV10": 1.1, "PBEsol": 1.5, "RPBE": -2.1}}, "under PH₃ and H₂": {"100 °C": {"r²SCAN": 1.5, "r²SCAN+rVV10": 4.0, "PBEsol": 3.8, "RPBE": -3.0}, "400 °C": {"r²SCAN": 1.5, "r²SCAN+rVV10": 2.9, "PBEsol": 2.8, "RPBE": -1.0}, "800 °C": {"r²SCAN": 1.6, "r²SCAN+rVV10": 2.5, "PBEsol": 2.4, "RPBE": 0.1}}}, "in r²SCAN": {"form": "The guest is on a site of Cu, 0.0 Å from its centre.", "guest's nearest atoms' distances, Å": {"Cu": [2.53, 2.53, 2.53, 2.53, 2.53, 2.53, 2.53, 2.53, 2.53, 2.53, 2.53, 2.53]}, "guest's Bader charge, e": -0.54, "guest's Bader volume, Å³": 14.8, "quanta of the guest's vibrations, meV": [23, 23, 23], "relaxation volume, Å³": 1.5, "strain energy of the fixed cell, eV": 0.0, "atoms around the guest (x y z from it, Å)": "Cu 1.79 0.00 1.79; Cu 1.79 0.00 -1.79; Cu -1.79 0.00 1.79; Cu -1.79 0.00 -1.79; Cu 0.00 1.79 1.79; Cu 0.00 1.79 -1.79; Cu 1.79 1.79 0.00; Cu -1.79 1.79 0.00; Cu 0.00 -1.79 1.79; Cu 0.00 -1.79 -1.79; Cu 1.79 -1.79 0.00; Cu -1.79 -1.79 0.00"}}}, "run_times": ["a perfect crystal, relaxed in r²SCAN in VASP, 3 runs (1 atoms): 43 to 139 s each on 32 vCPUs (AMD EPYC).", "a perfect crystal, relaxed in PBEsol in VASP, 2 runs (1 atoms): 47 to 59 s each on 32 vCPUs (AMD EPYC).", "a perfect crystal, relaxed in RPBE in VASP, 2 runs (1 atoms): 54 to 70 s each on 32 vCPUs (AMD EPYC, Intel Xeon).", "a perfect crystal, relaxed in r²SCAN+rVV10 in VASP, 2 runs (1 atoms): 77 to 83 s each on 32 vCPUs (Intel Xeon).", "a reference gas, relaxed in r²SCAN in VASP, with its vibrations, 3 runs (2 to 4 atoms): 186 to 377 s each on 16 vCPUs (AMD EPYC).", "a reference gas, relaxed in PBEsol in VASP, with its vibrations, 3 runs (2 to 4 atoms): 65 to 195 s each on 16 vCPUs (AMD EPYC, Intel Xeon).", "a reference gas, relaxed in RPBE in VASP, with its vibrations, 3 runs (2 to 4 atoms): 90 to 153 s each on 16 vCPUs (AMD EPYC).", "a reference gas, relaxed in r²SCAN+rVV10 in VASP, with its vibrations, 3 runs (2 to 4 atoms): 446 to 859 s each on 16 vCPUs (AMD EPYC).", "single points in r²SCAN and r²SCAN+rVV10 in VASP, with Bader charges by critic2, and r²SCAN's levels on the fine mesh, 6 runs (107 to 109 atoms): 1,511 to 3,649 s each on 32 vCPUs (AMD EPYC, Intel Xeon).", "a PBEsol single point in VASP, on the coarse mesh, 6 runs (107 to 109 atoms): 503 to 848 s each on 16 vCPUs (AMD EPYC).", "a RPBE single point in VASP, on the coarse mesh, 6 runs (107 to 109 atoms): 669 to 999 s each on 16 vCPUs (AMD EPYC, Intel Xeon).", "a search for forms and paths with the learned potential PET-MAD-S 1.6, which only proposes structures (109 atoms): 884 s on 8 vCPUs (AMD EPYC).", "a search for forms and paths with the learned potential PET-OMat-S 1.0, which only proposes structures (109 atoms): 295 s on 8 vCPUs (Intel Xeon).", "the choice of the next runs, with any further paths from the learned potential PET-MAD-S 1.6, 4 runs: 2 to 3 s each on 4 vCPUs (AMD EPYC).", "a r²SCAN single point in VASP, to screen a proposed structure, 7 runs (109 atoms): 491 to 997 s each on 16 vCPUs (AMD EPYC).", "a r²SCAN relaxation in VASP, with the guest's force constants, 3 runs (108 to 109 atoms): 1,581 to 2,061 s each on 32 vCPUs (AMD EPYC).", "a r²SCAN search for a saddle in VASP, with the guest's force constants and a descent to its ends (109 atoms): 3,745 s on 32 vCPUs (AMD EPYC).", "PBEsol single points in VASP, with and without spin, 3 runs (108 to 109 atoms): 1,016 to 1,680 s each on 16 vCPUs (AMD EPYC, Intel Xeon).", "a search for single sites' forms with the learned potential PET-MAD-S 1.6, which only proposes structures (107 atoms): 219 s on 4 vCPUs (AMD EPYC).", "a search for single sites' forms with the learned potential PET-OMat-S 1.0, which only proposes structures (107 atoms): 109 s on 4 vCPUs (AMD EPYC).", "a r²SCAN relaxation in VASP (107 atoms): 879 s on 32 vCPUs (AMD EPYC).", "a search for the guest's forms at a vacancy with the learned potential PET-MAD-S 1.6, which only proposes structures (108 atoms): 250 s on 8 vCPUs (AMD EPYC).", "a search for the guest's forms at a vacancy with the learned potential PET-OMat-S 1.0, which only proposes structures (108 atoms): 124 s on 8 vCPUs (AMD EPYC)."]}